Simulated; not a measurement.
{"series": "Wet etching of Si(GeH₃)(OH)₂–GeH₃ by F⁻", "what_changes": "the number of explicit waters", "about": "These values are gathered from the members' own records, and the series may have further members that aren't given here. A pair of members is compared in the methods that have both. The methods disagree on it if two put it in opposite orders, each by more than any stated margin, and it's otherwise too close to tell if one is within that margin. Signs are counted likewise. A percentage is null where the mean size is within the margin. Agreement between methods doesn't show that they're right.", "quantities": [{"quantity": "the free-energy barrier at 25 °C, in kJ/mol, as the largest rise from the separate reactants, their complex or an intermediate", "methods_and_checks": ["Each cluster is a free molecule, whose name gives the bond that breaks after a dash, or as atoms 1 and 2 of its SMILES, and one step's rate isn't a film's etch rate. The functionals' values are def2-TZVPD single points by PySCF 2.15.1, in SMD water unless another continuum is named, on B3LYP-D4's structures, which a learned potential proposed, and with B3LYP-D4's vibrations. Any CCSD(T) is Psi4 1.11's DLPNO, with MP2's correction to the basis limit and ωB97M-V's solvation. The separate reactants are the cluster alone, and the etchant with its waters, each at 1 mol/L but for water, which is pure. Every method's barrier is along the path whose top is the lowest found by ωB97M-V, though it may start from a minimum beside that path, and every method's highest free energy is on that same path, which needn't be the lowest by the other methods. These calculations missed their check against measurements. ωB97M-V's barriers are 13 kJ/mol (17%) off on average for molecules in water, and order 49 of 53 clearly different pairs rightly, but its differences are about as far off as the measured ones are large. Against films' etch rates it's 27 kJ/mol (30%) off for Si, Ge and their compounds, and 44 (54%) too low for metals' oxides. It orders only 24 of 35 clear pairs of films rightly, and wrongly makes nitride faster than silica in dilute HF, and Ge slower than Si in H₂O₂.", {"for": ["no further water molecules", "1 further water molecule"], "about": "The continuum alone hydrates a small ion too weakly, so with few waters the separate reactants lie too high, by tens of kJ/mol where there are none, and the levels above them are too low. The barrier can still be much higher, with so little water to carry a proton or hydrate the group that leaves."}], "members": [{"member": "no further water molecules", "note": "Associative.", "ωB97M-V": 17.5, "PBE0-D3(BJ)": 27.9, "r²SCAN-D4": 23.9, "LC-ωPBE-D3(BJ)": 24.6, "CCSD(T)": 21.9, "ωB97M-V in C-PCM": 18.0}, {"member": "1 further water molecule", "note": "Associative.", "ωB97M-V": 19.1, "PBE0-D3(BJ)": 30.2, "r²SCAN-D4": 28.1, "LC-ωPBE-D3(BJ)": 23.9, "ωB97M-V in C-PCM": 24.9}, {"member": "2 further water molecules", "note": "Associative.", "ωB97M-V": 18.7, "PBE0-D3(BJ)": 29.8, "r²SCAN-D4": 24.5, "LC-ωPBE-D3(BJ)": 34.5, "ωB97M-V in C-PCM": 16.4}, {"member": "3 further water molecules", "note": "Associative.", "ωB97M-V": 41.2, "PBE0-D3(BJ)": 47.5, "r²SCAN-D4": 40.8, "LC-ωPBE-D3(BJ)": 49.9, "CCSD(T)": 49.8, "ωB97M-V in C-PCM": 36.4}, {"member": "4 further water molecules", "note": "Associative.", "ωB97M-V": 47.3, "PBE0-D3(BJ)": 51.8, "r²SCAN-D4": 41.7, "LC-ωPBE-D3(BJ)": 66.8, "ωB97M-V in C-PCM": 36.2}, {"member": "6 further water molecules", "note": "Associative.", "ωB97M-V": 47.8, "PBE0-D3(BJ)": 49.3, "r²SCAN-D4": 40.2, "LC-ωPBE-D3(BJ)": 66.8, "ωB97M-V in C-PCM": 32.0}], "agreement": {"margin": 4.0, "all methods": {"on_each_member's_sign": {"agree": 6, "disagree": 0}, "on_each_pair's_order": {"agree": 9, "disagree": 2, "too_close_to_tell": 4}}, "PBE0-D3(BJ) against ωB97M-V": {"on_each_member's_sign": {"agree": 6, "disagree": 0}, "on_each_pair's_order": {"agree": 10, "disagree": 0, "too_close_to_tell": 5}, "mean_difference": 7.48, "mean_absolute_difference_as_percent_of_the_mean_size": 23.4, "mean_absolute_difference_in_changes_between_members_as_percent_of_their_mean_size": 27.7}, "r²SCAN-D4 against ωB97M-V": {"on_each_member's_sign": {"agree": 6, "disagree": 0}, "on_each_pair's_order": {"agree": 9, "disagree": 0, "too_close_to_tell": 6}, "mean_difference": 1.27, "mean_absolute_difference_as_percent_of_the_mean_size": 18.2, "mean_absolute_difference_in_changes_between_members_as_percent_of_their_mean_size": 48.3}, "LC-ωPBE-D3(BJ) against ωB97M-V": {"on_each_member's_sign": {"agree": 6, "disagree": 0}, "on_each_pair's_order": {"agree": 11, "disagree": 0, "too_close_to_tell": 4}, "mean_difference": 12.5, "mean_absolute_difference_as_percent_of_the_mean_size": 39.1, "mean_absolute_difference_in_changes_between_members_as_percent_of_their_mean_size": 44.8}, "ωB97M-V in C-PCM against ωB97M-V": {"on_each_member's_sign": {"agree": 6, "disagree": 0}, "on_each_pair's_order": {"agree": 9, "disagree": 1, "too_close_to_tell": 5}, "mean_difference": -4.62, "mean_absolute_difference_as_percent_of_the_mean_size": 21.0, "mean_absolute_difference_in_changes_between_members_as_percent_of_their_mean_size": 56.0}, "CCSD(T) against ωB97M-V": {"on_each_member's_sign": {"agree": 2, "disagree": 0}, "on_each_pair's_order": {"agree": 1, "disagree": 0}, "mean_difference": 6.5, "mean_absolute_difference_as_percent_of_the_mean_size": 22.1, "mean_absolute_difference_in_changes_between_members_as_percent_of_their_mean_size": 17.7}}}, {"quantity": "the path's highest free energy above the separate reactants at 25 °C, in kJ/mol", "methods_and_checks": ["Each cluster is a free molecule, whose name gives the bond that breaks after a dash, or as atoms 1 and 2 of its SMILES, and one step's rate isn't a film's etch rate. The functionals' values are def2-TZVPD single points by PySCF 2.15.1, in SMD water unless another continuum is named, on B3LYP-D4's structures, which a learned potential proposed, and with B3LYP-D4's vibrations. Any CCSD(T) is Psi4 1.11's DLPNO, with MP2's correction to the basis limit and ωB97M-V's solvation. The separate reactants are the cluster alone, and the etchant with its waters, each at 1 mol/L but for water, which is pure. Every method's barrier is along the path whose top is the lowest found by ωB97M-V, though it may start from a minimum beside that path, and every method's highest free energy is on that same path, which needn't be the lowest by the other methods. These calculations missed their check against measurements. ωB97M-V's barriers are 13 kJ/mol (17%) off on average for molecules in water, and order 49 of 53 clearly different pairs rightly, but its differences are about as far off as the measured ones are large. Against films' etch rates it's 27 kJ/mol (30%) off for Si, Ge and their compounds, and 44 (54%) too low for metals' oxides. It orders only 24 of 35 clear pairs of films rightly, and wrongly makes nitride faster than silica in dilute HF, and Ge slower than Si in H₂O₂.", {"for": ["no further water molecules", "1 further water molecule"], "about": "The continuum alone hydrates a small ion too weakly, so with few waters the separate reactants lie too high, by tens of kJ/mol where there are none, and the levels above them are too low. The barrier can still be much higher, with so little water to carry a proton or hydrate the group that leaves."}], "members": [{"member": "no further water molecules", "ωB97M-V": -20.7, "PBE0-D3(BJ)": -16.2, "r²SCAN-D4": -27.7, "LC-ωPBE-D3(BJ)": -11.1, "CCSD(T)": -18.7, "ωB97M-V in C-PCM": -24.4}, {"member": "1 further water molecule", "ωB97M-V": 6.3, "PBE0-D3(BJ)": 13.2, "r²SCAN-D4": 4.7, "LC-ωPBE-D3(BJ)": 14.9, "ωB97M-V in C-PCM": 6.0}, {"member": "2 further water molecules", "ωB97M-V": 18.7, "PBE0-D3(BJ)": 26.5, "r²SCAN-D4": 16.3, "LC-ωPBE-D3(BJ)": 34.5, "ωB97M-V in C-PCM": 14.2}, {"member": "3 further water molecules", "ωB97M-V": 41.2, "PBE0-D3(BJ)": 47.5, "r²SCAN-D4": 40.8, "LC-ωPBE-D3(BJ)": 49.9, "CCSD(T)": 49.8, "ωB97M-V in C-PCM": 36.4}, {"member": "4 further water molecules", "ωB97M-V": 47.3, "PBE0-D3(BJ)": 51.8, "r²SCAN-D4": 41.7, "LC-ωPBE-D3(BJ)": 66.8, "ωB97M-V in C-PCM": 36.2}, {"member": "6 further water molecules", "ωB97M-V": 47.8, "PBE0-D3(BJ)": 49.3, "r²SCAN-D4": 40.2, "LC-ωPBE-D3(BJ)": 66.8, "ωB97M-V in C-PCM": 32.0}], "agreement": {"margin": 4.0, "all methods": {"on_each_member's_sign": {"agree": 6, "disagree": 0}, "on_each_pair's_order": {"agree": 12, "disagree": 1, "too_close_to_tell": 2}}, "PBE0-D3(BJ) against ωB97M-V": {"on_each_member's_sign": {"agree": 6, "disagree": 0}, "on_each_pair's_order": {"agree": 13, "disagree": 0, "too_close_to_tell": 2}, "mean_difference": 5.25, "mean_absolute_difference_as_percent_of_the_mean_size": 17.3, "mean_absolute_difference_in_changes_between_members_as_percent_of_their_mean_size": 8.3}, "r²SCAN-D4 against ωB97M-V": {"on_each_member's_sign": {"agree": 6, "disagree": 0}, "on_each_pair's_order": {"agree": 12, "disagree": 0, "too_close_to_tell": 3}, "mean_difference": -4.1, "mean_absolute_difference_as_percent_of_the_mean_size": 13.5, "mean_absolute_difference_in_changes_between_members_as_percent_of_their_mean_size": 11.4}, "LC-ωPBE-D3(BJ) against ωB97M-V": {"on_each_member's_sign": {"agree": 6, "disagree": 0}, "on_each_pair's_order": {"agree": 14, "disagree": 0, "too_close_to_tell": 1}, "mean_difference": 13.5, "mean_absolute_difference_as_percent_of_the_mean_size": 44.6, "mean_absolute_difference_in_changes_between_members_as_percent_of_their_mean_size": 18.8}, "ωB97M-V in C-PCM against ωB97M-V": {"on_each_member's_sign": {"agree": 6, "disagree": 0}, "on_each_pair's_order": {"agree": 12, "disagree": 1, "too_close_to_tell": 2}, "mean_difference": -6.7, "mean_absolute_difference_as_percent_of_the_mean_size": 22.1, "mean_absolute_difference_in_changes_between_members_as_percent_of_their_mean_size": 20.5}, "CCSD(T) against ωB97M-V": {"on_each_member's_sign": {"agree": 2, "disagree": 0}, "on_each_pair's_order": {"agree": 1, "disagree": 0}, "mean_difference": 5.3, "mean_absolute_difference_as_percent_of_the_mean_size": 17.1, "mean_absolute_difference_in_changes_between_members_as_percent_of_their_mean_size": 10.7}}}]}